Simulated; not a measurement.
{"material": "Pbcn W₂C(101) on I-42m Zr₃GeO₈(101)", "family": "metals on semiconductors and insulators", "design": {"substrate": "Zr3GeO8", "film": "W2C", "fit": 1}, "method": "One abrupt interface between two stoichiometric slabs in vacuum, at 0 K, with the film strained to the substrate. Indices are on the axes of each space group's standard setting. Each crystal was relaxed beforehand in r²SCAN+rVV10 in VASP. The learned potential PET-MAD ranked its faces and endings, and with D3 chose the arrangement, and but for magnetic metals and some other magnets set the film's thinning and inner displacements and each slab's far face, which DFT holds as they are. r²SCAN+rVV10 in our DFT code (PAW, 480 eV, dipole correction) relaxed up to 6 Å on each side of the interface, and the same atoms of each slab alone, for up to three pairs of endings. The values are those of the pair with the highest work of separation less the cost of its two cuts, which is the potential's less what the bare slabs gain in DFT. Band edges are those of the unstrained bulk crystals in HSE06, plus any spin–orbit shift from r²SCAN in VASP, lined up by the atoms' potentials in each slab's middle, and followed to the interface along any field there.", "check_against_measurements": {"summary": "The barriers were compared with published measurements on 249 pairs, whatever face was measured and with a pair's two barriers related by its measured gap, and were 0.45 eV off for electrons and 0.53 for holes (root mean square), with the largest misses on wide gaps. Their differences between two substrates under one metal beat predicting none, though for electrons only narrowly without the gaps of over 5 eV, but those between two metals on one substrate didn't: they were 0.44 eV off against 0.38, though 70% of those measured at 0.2 eV or more had the right sign. The works were compared with those of 62 pairs, mostly from liquid drops on ceramics or glass and then raised by 28% (the median by which the solid metals' calculated surface energies exceed their liquids' measured surface tensions), and were 0.76 J/m² too high on average, most of all on nitrides, SiC and diamond, and their differences were worse than predicting none (1.04 against 0.54 J/m²). The dipole is unchecked. Where two metals' barriers were calculated to differ by 0.65 eV or more, the measured difference was typically a third of that, so a ranking of metals is the calculation's, and may not hold in real contacts. The 25 electron barriers that were calculated at 0.6 eV or less, with 1.5 eV or more for holes, were 0.5 eV too low on average. About a fifth of the library was added after this comparison: most of its magnets, ordered alloys and semimetals, every crystal of over 24 atoms, and those with Pr, Nd or a noble gas. Eleven electron barriers with those metals, seven of them Cr's, were then 0.77 eV off, or 0.43 without Cr on BN, which was 2.2 eV too low. Three more were stopped unfinished.", "properties": {"electron barrier": {"bar": "missed, with an error in a change of substrate of 0.63 eV, against a bar of 0.40 and 1.31 for predicting no change", "least_change_taken_as_resolved": "0.65 eV"}, "hole barrier": {"bar": "missed, with an error in a change of substrate of 0.80 eV, against a bar of 0.40 and 1.71 for predicting no change", "least_change_taken_as_resolved": "0.8 eV"}}, "failed": {"a barrier's change between two metals on one substrate": "an error of 0.44 eV, against a bar of 0.40 and 0.38 for predicting no change", "work of separation": "an error in a change of 1.04 J/m², against a bar of 0.45 and 0.54 for predicting no change"}}, "known_limit": "Against measurements of liquid metals on crystals with a gap, this method's works of separation did worse than predicting no change. They are those of ideal, clean faces, and can be many times the measured ones, above all on diamond, SiC and nitrides. Our DFT code often warns that a k-mesh, which is shifted off Γ, lacks the crystal's symmetry. For 107 bulk crystals with that warning, the HSE06 gaps were within 0.1 eV of VASP's. Its effect on the slabs is untested.", "warnings": ["Nothing tests how far the two crystals would react in time, or whether this interface could be grown. Other faces, endings or oxygen contents can give very different values."], "substrate": {"formula": "Zr3GeO8", "space_group": "I-42m", "lattice_lengths_A": [5.009, 5.009, 10.454], "face": "(101)", "cells_in_the_ending": 1, "outer_planes_before_relaxing": "ZrO, O₂ at 0.8 Å, Ge at 1.4 Å, O₂ at 2.0 Å", "on_the_relaxed_bare_face": "each element's outermost atom lies at a depth of 0.0 Å for O, 0.6 Å for Zr and 1.2 Å for Ge", "hse06_gap_eV": 5.72, "r2scan_rvv10_gap_without_spin_orbit_coupling_eV": 4.58, "spin_orbit_coupling_included": true, "bare_ionisation_energy_eV": 7.28, "bare_electron_affinity_eV": 1.57}, "film": {"formula": "W2C", "space_group": "Pbcn", "lattice_lengths_A": [4.705, 6.063, 5.194], "face": "(101)", "cells_in_the_ending": 1, "outer_planes_before_relaxing": "W, W₂ at 1.2 Å, WC₂ at 1.5 Å, W at 1.7 Å (the cut goes through a plane of W₂, and leaves it partly filled, with W)", "on_the_relaxed_bare_face": "each element's outermost atom lies at a depth of 0.0 Å for W and 0.7 Å for C", "note": "The lattice lengths are the unstrained crystal's, and the bare levels the strained film's.", "bare_work_function_eV": 4.26}, "fit": "2 cells of W₂C(101) on 3 of Zr₃GeO₈(101), with [010] along [11-1], in 87.1 Å² and 228 atoms; the film is strained by +4.4% and −1.8% in the plane and −0.9% along its normal", "values": {"electron_barrier_eV": 1.71, "hole_barrier_eV": 4.01, "work_of_separation_J_per_m2": 2.24, "shortest_distance_across_A": 2.02, "interface_dipole_eV": 0.99}, "standard_errors": {"work_of_separation_J_per_m2": 0.02, "electron_barrier_eV": 0.04, "hole_barrier_eV": 0.04, "interface_dipole_eV": 0.04, "shortest_distance_across_A": 0.01}, "definitions": {"electron_barrier_eV": "The substrate's conduction edge less the Fermi level.", "hole_barrier_eV": "The Fermi level less the substrate's valence edge.", "work_of_separation_J_per_m2": "The energy to part the interface into two relaxed slabs, with the film still strained.", "shortest_distance_across_A": "The shortest distance between an atom of the substrate and one of the film.", "interface_dipole_eV": "How far joining raises the film's levels against the substrate's, from where a common vacuum level puts them.", "standard_errors": "Rough allowances for tied endings, a field in a slab, charge in r²SCAN's bands or a semimetal's gap on the k-mesh. They aren't statistical, and leave out the method's own error."}, "search": ["the learned potential PET-MAD, with D3's dispersion, relaxed 126 placings of 9 pairs of endings, and has a work of separation of 2.39 J/m² for this one", "Zr₃GeO₈ ends, before relaxing and in one cell of its face, in ZrO, O₂ at 0.8 Å, Ge at 1.4 Å, O₂ at 2.0 Å", "W₂C ends, before relaxing and in one cell of its face, in W, W₂ at 1.2 Å, WC₂ at 1.5 Å, W at 1.7 Å (the cut goes through a plane of W₂, and leaves it partly filled, with W)"], "other_endings": ["in the same DFT with Zr₃GeO₈ ending in ZrO, O at 0.3 Å, ZrO at 1.2 Å, O₂ at 1.8 Å, which ranks 0.05 J/m² behind: electron barrier 1.63 eV, hole barrier 4.08 eV, dipole +0.90 eV and work of separation 2.20 J/m², with a bare ionisation energy of 7.44 eV for Zr₃GeO₈ and W–O nearest across (its joined cell's furthest atom, of O, moved 1.36 Å; less sure, for a rearranged joined cell)", "in the same DFT with Zr₃GeO₈ ending in O, ZrO at 0.6 Å, ZrO at 1.5 Å, O at 1.8 Å (the cut goes through a plane of O₂, and leaves it partly filled, with O), which ranks 0.09 J/m² behind: electron barrier 1.51 eV, hole barrier 4.20 eV, dipole +1.06 eV and work of separation 2.32 J/m², with a bare ionisation energy of 7.40 eV for Zr₃GeO₈ and W–O nearest across (its joined cell's furthest atom, of O, moved 0.91 Å)", "another pair of endings ties with the first, in this ranking or in the potential's alone, so its values could have come first"], "bonding": "shortest distance across 2.02 Å (W–O, the film's atom first); contacts within 1.17 times their covalent radii and 0.7 Å of both atoms' shortest: W–O 8.0 per nm² at 2.02–2.24 Å, C–Zr 2.3 per nm² at 2.40–2.41 Å, W–Zr 3.4 per nm² at 2.88–3.05 Å", "structure": {"cell_A": [[-2.504, 5.796, 0.0], [-12.522, -5.796, 0.0], [0.0, 0.0, 44.8]], "symbols": "O Zr O O Zr O O Ge O O Zr O O Zr O O Zr O O Ge O O Zr O O Zr O O Zr O O Ge O O Zr O O Zr O O Zr O O Ge O O Zr O O Zr O O Zr O O Ge O O Zr O O Zr O O Zr O O Ge O O Zr O O Zr O O Zr O O Ge O O Zr O O Zr O O Zr O O Ge O O Zr O O Zr O O Zr O O Ge O O Zr O O Zr O O Zr O O Ge O O Zr O O Zr O O Zr O O Ge O O Zr O O Zr O O Zr O O Ge O O Zr O W C C W W W W C C W W W W C C W W W W C C W W W W C C W W W W C C W W W W C C W W W W C C W W W W C C W W W W C C W W W W C C W W W W C C W W W W C C W W W W C C W W W", "substrate_atoms": 144, "positions_from_the_learned_potential_A": [[-8.55, 1.52, 7.26], [-4.72, 3.01, 7.92], [-4.06, 4.84, 7.59], [-3.82, -1.39, 8.6], [-7.56, 0.46, 8.63], [-5.94, 1.76, 9.09], [-8.58, 2.84, 9.55], [-4.91, -1.66, 9.95], [-1.03, -0.43, 10.51], [-8.49, 0.38, 10.52], [-5.02, 1.65, 11.03], [-6.4, 3.61, 11.28], [-4.05, 3.16, 12.06], [-2.49, -0.69, 12.18], [-6.53, 1.23, 12.34], [-8.95, 0.77, 13.06], [-7.51, 2.74, 13.3], [-5.99, 4.03, 13.78], [-3.57, 4.87, 13.87], [-5.01, 0.39, 14.43], [-6.08, 1.69, 14.99], [-8.5, 2.54, 15.08], [-5.01, 3.82, 15.56], [-8.95, 0.0, 15.8], [-1.52, -0.46, 16.52], [-7.51, 1.47, 16.69], [-6.53, 3.39, 16.86], [-3.94, 2.93, 17.58], [-5.01, -0.89, 17.82], [-8.5, 0.39, 18.29], [-6.08, 1.24, 18.39], [-5.01, 2.55, 18.95], [-6.02, 3.89, 19.55], [-3.46, 4.74, 19.67], [-7.49, 0.22, 20.04], [-8.96, 2.13, 20.31], [-6.49, 1.75, 21.05], [-5.02, -2.16, 21.18], [-3.91, -0.26, 21.51], [-3.89, 5.11, 22.19], [-5.0, 1.25, 22.35], [-8.53, 2.55, 22.68], [-6.24, 3.51, 23.09], [-2.62, -0.97, 23.43], [-8.5, 0.35, 23.94], [-5.94, 1.06, 24.07], [-7.46, 2.2, 24.41], [-4.11, 4.15, 24.83], [-3.54, 1.52, 7.26], [-12.23, -2.79, 7.92], [-11.57, -0.95, 7.59], [-13.84, -1.39, 8.6], [-2.55, 0.46, 8.63], [-0.93, 1.76, 9.09], [-3.57, 2.84, 9.55], [-2.4, 4.14, 9.95], [-11.04, -0.43, 10.51], [-3.48, 0.38, 10.52], [-12.53, -4.15, 11.03], [-13.91, -2.19, 11.28], [-11.56, -2.63, 12.06], [-12.51, -0.69, 12.18], [-1.52, 1.23, 12.34], [-3.94, 0.77, 13.06], [-2.5, 2.74, 13.3], [-13.51, -1.77, 13.78], [-11.09, -0.92, 13.87], [-12.52, -5.41, 14.43], [-1.07, 1.69, 14.99], [-3.49, 2.54, 15.08], [-12.52, -1.97, 15.56], [-3.94, 0.0, 15.8], [-11.54, -0.46, 16.52], [-2.5, 1.47, 16.69], [-1.52, 3.39, 16.86], [-11.45, -2.86, 17.58], [-2.5, 4.91, 17.82], [-3.49, 0.39, 18.29], [-1.07, 1.24, 18.39], [-12.52, -3.25, 18.95], [-13.58, -1.95, 19.54], [-11.02, -1.08, 19.67], [-2.5, 0.23, 20.04], [-3.89, 2.14, 20.29], [-1.49, 1.74, 21.16], [-2.51, 3.63, 21.22], [-13.95, -0.32, 21.45], [-11.27, -0.64, 22.36], [-12.5, -4.66, 22.38], [-3.53, 2.59, 22.79], [-13.75, -2.17, 23.38], [-12.37, -1.09, 23.67], [-3.43, 0.43, 24.2], [-0.89, 1.12, 24.24], [-2.55, 2.39, 24.58], [-11.19, -1.68, 24.93], [-11.06, -4.27, 7.26], [-7.22, -2.79, 7.92], [-6.57, -0.95, 7.59], [-8.83, -1.39, 8.6], [-12.57, 0.46, 8.63], [-10.95, 1.76, 9.09], [-11.09, -2.95, 9.55], [-9.92, -1.66, 9.95], [-6.04, -0.43, 10.51], [-13.5, 0.38, 10.52], [-10.03, 1.65, 11.03], [-8.9, -2.19, 11.28], [-6.55, -2.63, 12.06], [-7.5, -0.69, 12.18], [-11.54, 1.23, 12.34], [-11.45, -5.03, 13.06], [-10.02, -3.05, 13.3], [-8.5, -1.77, 13.78], [-6.08, -0.92, 13.87], [-10.02, 0.39, 14.43], [-11.09, 1.69, 14.99], [-11.0, -3.26, 15.08], [-7.51, -1.97, 15.56], [-13.96, 0.0, 15.8], [-6.53, -0.46, 16.52], [-10.02, -4.33, 16.69], [-9.03, -2.4, 16.86], [-6.44, -2.86, 17.58], [-10.02, -0.89, 17.82], [-13.51, 0.39, 18.29], [-11.09, 1.24, 18.39], [-7.51, -3.25, 18.95], [-8.57, -1.95, 19.54], [-5.96, -1.09, 19.61], [-12.54, 0.23, 20.04], [-11.43, -3.69, 20.28], [-9.06, -4.1, 21.15], [-10.05, -2.17, 21.19], [-9.0, -0.25, 21.38], [-6.46, -0.69, 21.99], [-9.97, 1.21, 22.35], [-11.24, -3.13, 22.73], [-8.74, -2.34, 23.01], [-7.56, -1.0, 23.33], [-13.21, 0.44, 24.0], [-10.7, 1.54, 24.76], [-10.08, -3.43, 24.41], [-6.49, -1.73, 24.55], [-8.54, -1.31, 37.32], [-6.62, -1.91, 37.54], [-10.42, -2.02, 37.38], [-5.91, -0.03, 36.96], [-7.45, 3.01, 36.85], [-9.71, -3.6, 35.98], [-10.92, -0.56, 35.88], [-10.28, 1.43, 35.77], [-12.81, -1.44, 35.66], [-8.42, 0.53, 35.44], [-7.16, -2.39, 35.41], [-13.27, 0.05, 34.23], [-12.04, -2.84, 34.2], [-10.12, -3.7, 33.94], [-7.64, -0.8, 33.94], [-9.52, -1.66, 33.66], [-10.72, 1.23, 33.62], [-6.9, -2.2, 32.5], [-8.13, 0.7, 32.48], [-7.49, 2.75, 32.21], [-9.99, -0.19, 32.2], [-11.86, -1.03, 31.92], [-10.59, -3.92, 31.9], [-10.51, 1.32, 30.81], [-9.24, -1.54, 30.76], [-7.32, -2.44, 30.53], [-11.12, -2.42, 30.48], [-6.71, -0.38, 30.21], [-7.92, 2.5, 30.17], [-10.36, -3.78, 29.01], [-11.59, -0.94, 28.99], [-10.95, 1.1, 28.8], [-7.22, 1.13, 28.71], [-9.04, 0.15, 28.49], [-7.84, -2.63, 28.56], [-7.76, 2.74, 27.35], [-6.39, -0.37, 27.45], [-10.72, -3.98, 26.76], [-8.31, -1.07, 26.97], [-10.22, -1.85, 26.86], [-11.33, 1.01, 26.81], [-7.48, -2.65, 25.99], [-2.27, 1.59, 37.32], [-12.88, -4.81, 37.54], [-4.16, 0.88, 37.38], [-12.17, -2.93, 36.96], [-13.71, 0.11, 36.85], [-3.45, -0.7, 35.98], [-4.66, 2.34, 35.88], [-4.02, 4.32, 35.77], [-6.54, 1.46, 35.66], [-2.16, 3.43, 35.44], [-0.9, 0.51, 35.41], [-7.01, 2.95, 34.23], [-5.77, 0.06, 34.2], [-3.86, -0.81, 33.94], [-1.38, 2.09, 33.94], [-3.26, 1.24, 33.66], [-4.46, 4.13, 33.62], [-0.64, 0.7, 32.5], [-1.87, 3.6, 32.48], [-13.75, -0.15, 32.21], [-3.73, 2.71, 32.2], [-5.6, 1.86, 31.92], [-4.32, -1.02, 31.9], [-4.23, 4.19, 30.75], [-2.97, 1.35, 30.75], [-1.07, 0.45, 30.49], [-4.84, 0.49, 30.48], [-12.99, -3.28, 30.17], [-14.21, -0.42, 30.17], [-4.12, -0.94, 29.05], [-5.3, 1.93, 28.94], [-4.71, 3.97, 28.72], [-13.48, -1.79, 28.67], [-2.79, 3.1, 28.25], [-1.6, 0.25, 28.49], [-13.93, -0.08, 27.42], [-12.63, -3.33, 27.44], [-4.53, -1.16, 26.82], [-1.94, 1.7, 26.82], [-3.85, 0.79, 26.87], [-5.16, 3.78, 26.74], [-0.99, -0.0, 25.99]], "relaxed_positions_A": [[-8.55, 1.52, 7.26], [-4.72, 3.01, 7.92], [-4.06, 4.84, 7.59], [-3.82, -1.39, 8.6], [-7.56, 0.46, 8.63], [-5.94, 1.76, 9.09], [-8.58, 2.84, 9.55], [-4.91, -1.66, 9.95], [-1.03, -0.43, 10.51], [-8.49, 0.38, 10.52], [-5.02, 1.65, 11.03], [-6.4, 3.61, 11.28], [-4.05, 3.16, 12.06], [-2.49, -0.69, 12.18], [-6.53, 1.23, 12.34], [-8.95, 0.77, 13.06], [-7.51, 2.74, 13.3], [-5.99, 4.03, 13.78], [-3.57, 4.87, 13.87], [-5.01, 0.39, 14.43], [-6.08, 1.69, 14.99], [-8.5, 2.54, 15.08], [-5.01, 3.82, 15.56], [-8.95, 0.0, 15.8], [-1.52, -0.46, 16.52], [-7.51, 1.47, 16.69], [-6.53, 3.39, 16.86], [-3.94, 2.93, 17.58], [-5.01, -0.89, 17.82], [-8.5, 0.39, 18.29], [-6.08, 1.24, 18.39], [-5.01, 2.55, 18.95], [-6.05, 3.87, 19.52], [-3.49, 4.73, 19.63], [-7.54, 0.24, 20.11], [-8.82, 2.16, 20.16], [-6.47, 1.74, 21.06], [-5.07, -2.18, 21.15], [-3.95, -0.27, 21.51], [-3.96, 5.09, 22.15], [-5.0, 1.25, 22.4], [-8.61, 2.47, 22.61], [-6.27, 3.49, 23.07], [-2.69, -0.95, 23.4], [-8.56, 0.3, 23.97], [-6.03, 1.0, 24.03], [-7.52, 2.2, 24.36], [-4.15, 4.17, 24.77], [-3.54, 1.52, 7.26], [-12.23, -2.79, 7.92], [-11.57, -0.95, 7.59], [-13.84, -1.39, 8.6], [-2.55, 0.46, 8.63], [-0.93, 1.76, 9.09], [-3.57, 2.84, 9.55], [-2.4, 4.14, 9.95], [-11.04, -0.43, 10.51], [-3.48, 0.38, 10.52], [-12.53, -4.15, 11.03], [-13.91, -2.19, 11.28], [-11.56, -2.63, 12.06], [-12.51, -0.69, 12.18], [-1.52, 1.23, 12.34], [-3.94, 0.77, 13.06], [-2.5, 2.74, 13.3], [-13.51, -1.77, 13.78], [-11.09, -0.92, 13.87], [-12.52, -5.41, 14.43], [-1.07, 1.69, 14.99], [-3.49, 2.54, 15.08], [-12.52, -1.97, 15.56], [-3.94, 0.0, 15.8], [-11.54, -0.46, 16.52], [-2.5, 1.47, 16.69], [-1.52, 3.39, 16.86], [-11.45, -2.86, 17.58], [-2.5, 4.91, 17.82], [-3.49, 0.39, 18.29], [-1.07, 1.24, 18.39], [-12.52, -3.25, 18.95], [-13.6, -1.97, 19.51], [-11.03, -1.08, 19.62], [-2.51, 0.22, 20.08], [-3.88, 2.15, 20.27], [-1.48, 1.73, 21.13], [-2.52, 3.62, 21.23], [-14.03, -0.31, 21.38], [-11.4, -0.68, 22.25], [-12.53, -4.68, 22.41], [-3.53, 2.57, 22.79], [-13.8, -2.19, 23.3], [-12.44, -1.11, 23.65], [-3.51, 0.42, 24.18], [-0.97, 1.08, 24.2], [-2.57, 2.44, 24.63], [-11.19, -1.6, 24.85], [-11.06, -4.27, 7.26], [-7.22, -2.79, 7.92], [-6.57, -0.95, 7.59], [-8.83, -1.39, 8.6], [-12.57, 0.46, 8.63], [-10.95, 1.76, 9.09], [-11.09, -2.95, 9.55], [-9.92, -1.66, 9.95], [-6.04, -0.43, 10.51], [-13.5, 0.38, 10.52], [-10.03, 1.65, 11.03], [-8.9, -2.19, 11.28], [-6.55, -2.63, 12.06], [-7.5, -0.69, 12.18], [-11.54, 1.23, 12.34], [-11.45, -5.03, 13.06], [-10.02, -3.05, 13.3], [-8.5, -1.77, 13.78], [-6.08, -0.92, 13.87], [-10.02, 0.39, 14.43], [-11.09, 1.69, 14.99], [-11.0, -3.26, 15.08], [-7.51, -1.97, 15.56], [-13.96, 0.0, 15.8], [-6.53, -0.46, 16.52], [-10.02, -4.33, 16.69], [-9.03, -2.4, 16.86], [-6.44, -2.86, 17.58], [-10.02, -0.89, 17.82], [-13.51, 0.39, 18.29], [-11.09, 1.24, 18.39], [-7.51, -3.25, 18.95], [-8.58, -1.96, 19.54], [-5.98, -1.05, 19.59], [-12.53, 0.24, 20.08], [-11.39, -3.67, 20.24], [-9.02, -4.1, 21.14], [-10.06, -2.17, 21.21], [-9.09, -0.21, 21.39], [-6.54, -0.75, 21.97], [-10.1, 1.15, 22.57], [-11.29, -3.14, 22.72], [-8.8, -2.35, 23.01], [-7.6, -1.04, 23.36], [-13.28, 0.42, 23.9], [-10.79, 1.45, 24.68], [-10.18, -3.44, 24.46], [-6.54, -1.78, 24.52], [-8.56, -1.35, 37.3], [-6.64, -1.96, 37.52], [-10.44, -2.07, 37.36], [-5.93, -0.08, 36.94], [-7.47, 2.96, 36.83], [-9.73, -3.65, 35.96], [-10.95, -0.61, 35.86], [-10.3, 1.38, 35.75], [-12.83, -1.49, 35.64], [-8.45, 0.48, 35.42], [-7.19, -2.43, 35.39], [-13.3, 0.0, 34.21], [-12.06, -2.89, 34.18], [-10.14, -3.75, 33.92], [-7.66, -0.85, 33.92], [-9.54, -1.7, 33.64], [-10.75, 1.18, 33.6], [-6.93, -2.25, 32.48], [-8.15, 0.65, 32.46], [-7.51, 2.7, 32.19], [-10.01, -0.24, 32.18], [-11.89, -1.08, 31.9], [-10.61, -3.97, 31.88], [-10.5, 1.27, 30.76], [-9.26, -1.57, 30.73], [-7.33, -2.49, 30.5], [-11.13, -2.45, 30.46], [-6.71, -0.42, 30.18], [-7.93, 2.45, 30.15], [-10.37, -3.81, 28.97], [-11.59, -0.99, 28.96], [-10.96, 1.03, 28.77], [-7.2, 1.06, 28.66], [-9.03, 0.11, 28.47], [-7.9, -2.66, 28.53], [-7.75, 2.7, 27.33], [-6.41, -0.44, 27.41], [-10.77, -3.98, 26.73], [-8.31, -1.16, 26.92], [-10.26, -1.81, 26.83], [-11.38, 0.96, 26.78], [-7.43, -2.81, 26.02], [-2.3, 1.54, 37.3], [-12.9, -4.86, 37.52], [-4.18, 0.83, 37.36], [-12.19, -2.98, 36.94], [-13.73, 0.06, 36.83], [-3.47, -0.75, 35.96], [-4.68, 2.29, 35.86], [-4.04, 4.28, 35.75], [-6.57, 1.41, 35.64], [-2.18, 3.38, 35.42], [-0.92, 0.46, 35.39], [-7.04, 2.9, 34.21], [-5.8, 0.01, 34.18], [-3.88, -0.85, 33.92], [-1.4, 2.05, 33.92], [-3.28, 1.19, 33.64], [-4.49, 4.08, 33.6], [-0.66, 0.65, 32.48], [-1.89, 3.55, 32.46], [-13.77, -0.2, 32.19], [-3.75, 2.66, 32.18], [-5.62, 1.82, 31.9], [-4.35, -1.07, 31.88], [-4.23, 4.14, 30.72], [-2.99, 1.33, 30.71], [-1.08, 0.4, 30.48], [-4.85, 0.45, 30.45], [-12.99, -3.32, 30.17], [-14.21, -0.47, 30.14], [-4.12, -0.98, 28.99], [-5.29, 1.86, 28.9], [-4.72, 3.92, 28.71], [-13.49, -1.84, 28.68], [-2.8, 3.06, 28.26], [-1.61, 0.23, 28.46], [-13.98, -0.15, 27.4], [-12.67, -3.34, 27.41], [-4.53, -1.22, 26.75], [-1.96, 1.65, 26.81], [-3.87, 0.76, 26.82], [-5.12, 3.76, 26.73], [-1.01, -0.04, 25.96]], "largest_force_eV_per_A": 0.05}, "run_times": ["structure search with the learned potential PET-MAD and D3 (228 atoms): 1,346 s on 16 vCPUs (AMD EPYC).", "r²SCAN+rVV10 potentials and edges of a bulk crystal in our DFT code (12 atoms): 9 s on 16 vCPUs (Intel Xeon).", "HSE06 band edges of a bulk crystal in our DFT code (12 atoms): 13 s on 16 vCPUs (AMD EPYC).", "r²SCAN+rVV10 relaxation of a slab in our DFT code, 7 runs (84 to 228 atoms): 109 to 3,028 s each on 16 vCPUs (AMD EPYC, Intel Xeon).", "r²SCAN+rVV10 single point of a slab in our DFT code, 3 runs (228 atoms): 182 to 297 s each on 60 vCPUs (AMD EPYC, Intel Xeon).", "r²SCAN+rVV10 single point of a slab in our DFT code, 4 runs (84 to 144 atoms): 119 to 334 s each on 16 vCPUs (AMD EPYC, Intel Xeon)."]}